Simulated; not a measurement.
{"title": "Diffusion of Au through V₂AlC, as an interstitial", "series": ["Au in conducting carbides, between the sites", "Guests in V₂AlC, between the sites"], "method": "Plane-wave PAW DFT in our DFT code, in a neutral periodic cell of the ideal crystal, of fixed size, at 0 K, with no zero-point energy or spin–orbit coupling. The learned potential PET-OMat-S 1.0 proposed starting structures, and gives none of the values. r²SCAN relaxed them with quicker settings: a 2×2×2 k-mesh, a smearing of 0.2 eV, coarser grids, larger cores for a host's late metals, and plane waves that fade out around 390 eV. r²SCAN's energies are single points at those structures, on a 6×6×5 mesh (interpolated from a coarser one) with that cutoff at 450 eV and a search for lower electronic and magnetic states, and are extrapolated from a smearing of 0.1 eV to none. PBEsol, RPBE and optB86b-vdW gave single points on the coarse mesh, with spin only where r²SCAN has moments and with those structures stretched to each one's own lattice, and take r²SCAN's correction for the mesh.", "search": "The potential found 23 forms and tried 52 paths between them. r²SCAN then made 21 relaxations, screened the saddles that could matter by single points, and made 11 climbing-image elastic bands, from bent starts. No saddle's vibrations were calculated. The search lets the guest push out a host atom that stays near, but adds no other defect to the ideal crystal. This is diffusion through the perfect lattice, while in a real film grain boundaries are often much faster.", "definitions": "The migration barrier is the highest saddle of the lowest path found on which the guest can travel without end, over the defect's lowest form. The highest saddle over the guest's own element is the solution energy plus the barrier. The guest comes from face-centred cubic Au. The host's formation energy takes its carbon from diamond. A relaxation volume is by how much the defect would swell the crystal at a fixed shape (which the bulk modulus also assumes), and directions are on the conventional cell's three axes.", "known_errors": "Interstitials' barriers in compounds haven't been checked against measurements. In tests, a final mesh 1.6 times as dense moved 9 barriers by 0.01 eV on average (0.4% of their size, and 0.03 eV at most), and 21 vacancies' formation energies by 0.03 eV on average (1.4% of their size, and 0.13 eV at most). Cells of twice the size moved 14 barriers by 0.09 eV on average (3.0% of their size, and 0.39 eV at most), and 12 vacancies' formation energies by 0.07 eV on average (2.3% of their size, and 0.29 eV at most). VASP in our DFT code's place moved 7 barriers by 0.01 eV on average (0.3% of their size, and 0.02 eV at most), and 4 vacancies' formation energies by 0.01 eV on average (0.3% of their size, and 0.02 eV at most). The search can miss a lower path or form. Of 53 routes that a test searched again, twice as hard and with other potentials, 4 ended with a saddle or a resting form over 0.1 eV lower, and 2 with one that much higher, by up to 23% of the barrier. ", "host": {"name": "V₂AlC", "structure": "layered MAX phase", "space_group": "P6_3/mmc (194)", "r²SCAN lattice constants, Å": [2.886, 2.886, 13.119], "r²SCAN bulk modulus, GPa": 185, "supercell": "128 sites, at least 11.54 Å from their images", "formation energy, eV per atom": {"r²SCAN": -0.62, "PBEsol": -0.58, "RPBE": -0.56, "optB86b-vdW": -0.57}}, "values": {"migration barrier, eV": {"r²SCAN": 0.31, "PBEsol": 0.3, "RPBE": 0.25, "optB86b-vdW": 0.25}, "solution energy, eV": {"r²SCAN": 3.06, "PBEsol": 2.95, "RPBE": 2.89, "optB86b-vdW": 2.89}, "highest saddle over the guest's own element, eV": {"r²SCAN": 3.38, "PBEsol": 3.25, "RPBE": 3.14, "optB86b-vdW": 3.15}, "directions": "That barrier is for travel within the (0 0 1) plane or any equivalent.", "migration barrier in all three dimensions (an upper bound), eV": {"r²SCAN": 8.52, "PBEsol": 8.44, "RPBE": 7.93, "optB86b-vdW": 8.2}, "agreement": "r²SCAN, PBEsol, RPBE and optB86b-vdW put the migration barrier from 0.25 to 0.31 eV, a spread of 19% of r²SCAN's value."}, "rates": {"about": "Each is log₁₀ of a rate in s⁻¹, as ν exp(−E/kT) with that functional's energy. ν is 1.9 THz, the frequency in a sine-shaped well of the limiting hop's r²SCAN height, length and mass. That leaves out the entropy and the number of equivalent hops, which can add two or more decades, and an error of 0.1 eV is 0.75 decades at 400 °C. Where the barrier is under a few kT, this law doesn't hold.", "one interstitial's passages over the highest saddle": {"100 °C": {"r²SCAN": 8.0, "PBEsol": 8.3, "RPBE": 8.9, "optB86b-vdW": 8.9}, "400 °C": {"r²SCAN": 9.9, "PBEsol": 10.1, "RPBE": 10.4, "optB86b-vdW": 10.4}, "800 °C": {"r²SCAN": 10.8, "PBEsol": 10.9, "RPBE": 11.1, "optB86b-vdW": 11.1}}}, "the lowest form, in r²SCAN": {"form": "The guest lies off the sites, 1.67 Å from the nearest.", "guest's nearest atoms' distances, Å": {"Al": [2.24, 2.24, 2.24], "V": [2.74, 2.74, 2.74, 2.74, 2.74, 2.74]}, "guest's moment, μB": 0.0, "relaxation volume, Å³": 21.0, "atoms around the guest (x y z from it, Å)": "Al -1.94 1.13 0.00; Al 0.01 -2.24 0.00; Al 1.94 1.12 0.00; V -1.45 -0.84 -2.17; V -1.45 -0.84 2.17; V 0.00 1.67 -2.17; V 0.00 1.67 2.17; V 1.45 -0.84 -2.17; V 1.45 -0.84 2.17; C 0.00 0.00 3.29; C 0.00 0.00 -3.29; Al -2.91 -1.68 0.00; Al 0.00 3.36 0.00; Al 2.92 -1.68 0.00"}, "the highest saddle, in r²SCAN": {"on a hop in which": "the guest moves 1.42 Å and an atom of Al moves 1.39 Å", "guest's nearest atoms' distances, Å": {"Al": [2.27, 2.32, 2.53, 2.66], "V": [2.54, 2.54, 2.84, 2.84]}, "guest's moment, μB": 0.0, "relaxation volume, Å³": 20.7, "atoms around the guest (x y z from it, Å)": "Al 1.53 1.68 0.00; Al -1.31 -1.92 0.00; Al 1.93 -1.64 0.00; V -1.15 0.10 2.26; V -1.15 0.10 -2.26; Al -2.48 0.96 0.00; V 1.83 0.12 2.17; V 1.83 0.12 -2.17; V 0.35 -2.37 2.15; V 0.35 -2.37 -2.15; C 0.35 -0.71 3.28; C 0.35 -0.71 -3.29; V 0.35 2.65 2.16; V 0.35 2.65 -2.16"}, "path": {"about": "Energies here are r²SCAN's with the quicker settings, over form A, which is the lowest with the final ones. These hops can be repeated without end, and each round advances the guest by 2.89 Å along [0 1 0] on average.", "forms": {"A": {"energy, eV": 0.0, "form": "The guest lies off the sites, 1.67 Å from the nearest."}, "B": {"energy, eV": 0.26, "form": "The guest is on a site of Al, 0.67 Å from its centre. An atom of Al lies off the sites, 2.25 Å from the guest."}}, "hops": [{"from": "A", "to": "B", "in which": "the guest moves 1.42 Å and an atom of Al moves 1.39 Å", "top, eV": 0.32}, {"from": "B", "to": "A", "in which": "the guest moves 1.42 Å and an atom of Al moves 1.39 Å", "top, eV": 0.32}]}, "run_times": ["r²SCAN relaxation of the perfect supercell, in our DFT code (128 atoms): 65 s on 16 vCPUs (AMD EPYC).", "r²SCAN single points at the full cutoff, on the fine mesh with a search for lower electronic states, and on the coarse mesh, in our DFT code (128 atoms): 1,076 s on 16 vCPUs (AMD EPYC).", "single points in PBEsol, RPBE, optB86b-vdW, in our DFT code (128 atoms): 137 s on 8 vCPUs (AMD EPYC).", "relaxations of a reference crystal or molecule in each functional, in our DFT code, 10 runs (1 to 8 atoms): 5 to 43 s each on 8 vCPUs (AMD EPYC, Intel Xeon).", "a search for forms and paths with the learned potential PET-OMat-S 1.0, which only proposes structures (129 atoms): 1,657 s on 8 vCPUs (Intel Xeon).", "a stretch of the search for the lowest path, which is many r²SCAN relaxations and elastic bands, in our DFT code (129 atoms): 447 s on one H100.", "r²SCAN single points at the full cutoff, on the fine mesh with a search for lower electronic states, and on the coarse mesh, in our DFT code, 4 runs (129 atoms): 44 to 63 s each on one H100.", "single points in PBEsol, RPBE, optB86b-vdW, in our DFT code (129 atoms): 38 s on one H100."]}